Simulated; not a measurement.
{"formula": "MnAs3", "space_group": "Pnma", "property": "magnetic ordering temperature, exchange couplings and magnons", "method": {"name": "r²SCAN linear response, with a classical Monte Carlo", "program": "The DFT code and UppASD 6.0.2"}, "notes": ["These values belong to the calculated collinear order, which may well not be the real one, and another order would have others.", "The spins are turned slightly, with all the electrons free to relax, and the energy is mapped on E = −Σ J e·e over pairs of unit vectors, so a positive J favours parallel spins.", "The model leaves out anisotropy, which can hold a collinear order against a small gain.", "The Curie–Weiss temperature is much rougher than an ordering temperature, and can have the wrong sign where couplings compete.", "A coupling's neighbours are the number of such pairs that an atom of its first site has, on average.", "An element's sites are numbered as they come in the structure.", "The remaining notes are on the crystal's structure and ground state.", "r²SCAN can give a metal moments that are too large, or that the real one lacks, and can choose the wrong order."], "caution": "Some of these results are doubtful; see the notes after them.", "values": {"curie_temperature_K": null, "mean_field_temperature_K": null, "curie_weiss_temperature_K": 343, "model_keeps_the_order": false, "magnon_bandwidth_meV": null, "mean_spins_with_what_they_induce_μB": {"Mn": 3.58}, "chief_couplings": [{"pair": "Mn–Mn", "distance_Å": 3.88, "neighbours": 2, "J_meV": 31.3}, {"pair": "Mn–Mn", "distance_Å": 4.41, "neighbours": 4, "J_meV": 9.7}, {"pair": "Mn–Mn", "distance_Å": 5.15, "neighbours": 2, "J_meV": -4.7}, {"pair": "Mn–Mn", "distance_Å": 5.83, "neighbours": 2, "J_meV": -4.6}, {"pair": "Mn–Mn", "distance_Å": 6.57, "neighbours": 2, "J_meV": 4.0}, {"pair": "Mn–Mn", "distance_Å": 8.3, "neighbours": 2, "J_meV": 3.8}]}, "structure": {"cell": {"a": 16.505, "b": 3.879, "c": 5.148}, "sites": [["Mn", "4c", 0.1587, 0.25, 0.1639], ["As", "4c", 0.013, 0.25, 0.3484], ["As", "4c", 0.2988, 0.25, 0.9623], ["As", "4c", 0.3804, 0.25, 0.361]], "relaxed_in": "r²SCAN", "starting_structure": "a guess, made by putting other elements into a known structure and scaling its cell"}, "ground_state": {"method": "r²SCAN", "program": "dft", "energy_above_hull_meV_per_atom": 66, "magnetic_order": "ferromagnetic", "kind_of_order_is_decided_in_this_method": false}, "notes_on_the_results": {"notes": ["In this calculation it is a metal. The moment on As2 (0.14 μB) counts as induced, and not as a spin. Induced moments are by Hirshfeld's partitioning.", "All of one atom's couplings add up to: Mn +88.6 meV. The model fades them out between 12 and 24 Å, and each sum is of the faded ones, though the chief couplings are given whole.", "Cooled in UppASD, the model ends in a spiral with a period of about 5.3 Å, 20 meV per spin below this order. That gain is 30.6% of the cooled state's energy. In that state the Mn–Mn pairs at 5.83 Å that are parallel in this order have a mean cosine of −0.63, and the Mn–Mn pairs at 8.51 Å that are parallel in this order have a mean cosine of −0.71.", "In a classical Monte Carlo (UppASD) the cooled state orders at 346 K, against 494 K in mean field. Since that state isn't the collinear order that was calculated, neither of its temperatures is given as a value. Couplings from small turns may not hold so far from the calculated order, so they suggest only that turning some spins would lower it.", "The response is on a k-mesh of 280 points, with a smearing of 0.1 eV.", "A metal's distant couplings converge slowly. In our test on 142 metals of up to 16 atoms, by the force theorem, a k-mesh 1.5 times as fine, with the couplings faded out by 36 Å, changed the mean-field temperature by a median 1%. It changed those stiffnesses and magnon speeds that we would give as values by a median 3%, and one in ten by over 14%, and it reversed the order's stability against small turns in 9 of the metals.", "The remaining notes are on the crystal's structure and ground state.", "The magnetic order is undecided, since the lowest states are too close to rank with confidence."]}, "run_times": {"this_property": ["r²SCAN single point (16 atoms, 48 k-points, spin-polarised, light settings): 23 s on 4 vCPUs (Intel Xeon).", "r²SCAN single point with exchange couplings (16 atoms, 280 k-points, spin-polarised): 10 min on 16 vCPUs (Intel Xeon).", "UppASD, classical Heisenberg Monte Carlo temperature scan with the model's ground state (4 spins and 1,424 couplings per cell, supercells of some thousands of spins): 11 min on 2 vCPUs (AMD EPYC).", "Together these used 3.1 vCPU-hours."]}}